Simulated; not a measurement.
{"formula": "Li2RhSi2", "space_group": "R-3m", "property": "Bader charges", "method": {"name": "r²SCAN, with Bader's analysis of the density", "program": "our DFT code", "known_error": "In our tests on over 100 crystals, our DFT code's and VASP's mean charges of an element differed by 0.01 e in the median, and by about 0.3 e at most, in perchlorates, where our DFT code's match a calculation with all the electrons."}, "notes": ["A Bader charge is not an oxidation state: in a salt it's usually smaller, and in an alloy it also counts how the atoms share the space.", "Our own script averages the atoms' charges, and gives any maximum of the density on a bond between two like atoms of a non-metal or metalloid to those atoms.", "Electrons between the atoms, as in an electride, count as an atom's unless the density has a maximum there."], "values": {"mean_charges_e": {"Li": 0.84, "Rh": -1.4, "Si": -0.14}, "mean_basin_volumes_Å3": {"Li": 3.0, "Rh": 21.4, "Si": 17.2}}, "structure": {"cell": {"a": 4.05, "c": 13.099}, "sites": [["Li", "6c", 0, 0, 0.1979], ["Rh", "3a", 0, 0, 0], ["Si", "6c", 0, 0, 0.3992]], "relaxed_in": "r²SCAN", "starting_structure": "a guess, made by putting other elements into another crystal's structure, and relaxing or resizing it with learned potentials"}, "ground_state": {"method": "r²SCAN", "program": "our DFT code", "energy_above_hull_meV_per_atom": 18, "magnetic_order": "none"}, "run_times": {"this_property": ["Our DFT code, r²SCAN single point with Bader charges (5 atoms, 1,600 k-points): 5 s on 4 vCPUs (AMD EPYC)."]}}